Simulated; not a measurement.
{"formula": "Ba3In2Sb4", "space_group": "C2/c", "property": "Bader charges", "method": {"name": "r²SCAN+rVV10, with Bader's analysis of the density", "program": "our DFT code", "known_error": "In our tests on over 100 crystals, our DFT code's and VASP's mean charges of an element differed by 0.01 e in the median, and by about 0.3 e at most, in perchlorates, where our DFT code's match a calculation with all the electrons."}, "notes": ["Sites are numbered by element in the order of the structure's list, and are given only where an element's atoms differ by 0.05 e or more.", "A Bader charge is not an oxidation state: in a salt it's usually smaller, and in an alloy it also counts how the atoms share the space.", "Our own script averages the atoms' charges, and gives any maximum of the density on a bond between two like atoms of a non-metal or metalloid to those atoms.", "The values leave out spin–orbit coupling.", "The remaining notes are on the crystal's structure and ground state.", "Without spin–orbit coupling, a narrow gap in r²SCAN+rVV10 of a compound of Sb, Te, Hg or Tl can be too wide as well as too narrow.", "With spin–orbit coupling a gap in r²SCAN+rVV10 is usually too narrow, so it needn't be nearer the real one than the gap without."], "values": {"mean_charges_e": {"Ba": 1.33, "In": 0.44, "Sb": -1.22}, "charges_of_unlike_sites_e": {"Sb1": -1.26, "Sb2": -1.17}, "mean_basin_volumes_Å3": {"Ba": 30.9, "In": 26.5, "Sb": 49.1}}, "structure": {"cell": {"a": 15.212, "b": 11.864, "c": 7.591, "beta": 91.51}, "sites": [["Ba", "4e", 0, 0.0991, 0.25], ["Ba", "8f", 0.1233, 0.3745, 0.9688], ["In", "8f", 0.2041, 0.1225, 0.5821], ["Sb", "8f", 0.1126, 0.3277, 0.4734], ["Sb", "8f", 0.1547, 0.0901, 0.9358]], "relaxed_in": "r²SCAN+rVV10", "starting_structure": "a guess, made by putting other elements into another crystal's structure, and relaxing or resizing it with learned potentials"}, "ground_state": {"method": "r²SCAN+rVV10", "program": "our DFT code", "energy_above_hull_meV_per_atom": 13, "magnetic_order": "none"}, "run_times": {"this_property": ["Our DFT code, r²SCAN+rVV10 single point with Bader charges (18 atoms, 72 k-points): 25 s on 16 vCPUs (AMD EPYC)."]}}